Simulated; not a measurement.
{"formula": "Ba(PF6)F", "space_group": "P-1", "property": "dielectric response", "method": {"name": "r²SCAN perturbation theory, at 0 K", "program": "dft", "known_error": "In our tests against measurements, in r²SCAN, electronic permittivities of main-group and closed-shell compounds were typically 4% too high (65 crystals), and static ones under 20 were 4% off (85, mostly measured at room temperature)."}, "notes": ["The indices and the reflectance, at normal incidence, hold well below the gap and above the vibrations, and the polarisability is by Clausius and Mossotti's relation. A single permittivity is a mean over directions, and the single index and the reflectance follow from the mean electronic permittivity. The principal indices are listed lowest first, and the birefringence is their spread.", "Tensors have x along a and y in the plane of a and b, and a Born tensor is that of the atom at its site's listed position, with a row for each direction of the field. An element's sites are numbered in the structure's order.", "The listed frequencies are harmonic, at Γ and transverse, with each degenerate set given once. Stability away from Γ wasn't calculated.", "The remaining notes are on the crystal's structure and ground state.", "The gap of a halide in r²SCAN is typically 25 to 35% too narrow, by our tests."], "structure": {"cell": {"a": 4.705, "b": 7.306, "c": 7.516, "alpha": 106.23, "beta": 102.12, "gamma": 90.3}, "sites": [["Ba", "2i", 0.1691, 0.3317, 0.2772], ["P", "2i", 0.3576, 0.1907, 0.7951], ["F", "2i", 0.1096, 0.0691, 0.8459], ["F", "2i", 0.1492, 0.1808, 0.5941], ["F", "2i", 0.2149, 0.386, 0.8942], ["F", "2i", 0.2837, 0.5905, 0.5946], ["F", "2i", 0.3951, 0.6865, 0.2478], ["F", "2i", 0.4367, 0.7954, 0.9973], ["F", "2i", 0.5048, 0.0045, 0.2964]], "relaxed_in": "r²SCAN", "starting_structure": "a guess, made by putting other elements into another crystal's structure, and relaxing or resizing it with learned potentials"}, "values": {"static_permittivity": 7.04, "electronic_permittivity": 2.1, "ionic_permittivity": 4.94, "refractive_index": 1.45, "principal_refractive_indices": [1.429, 1.455, 1.467], "birefringence": 0.037, "reflectance_below_the_gap": 0.034, "electronic_polarisability_Å3_per_formula_unit": 7.77, "static_permittivity_tensor": [[7.53, -0.34, 0.43], [-0.34, 6.8, -0.28], [0.43, -0.28, 6.8]], "electronic_permittivity_tensor": [[2.15, 0, -0.01], [0, 2.05, 0.03], [-0.01, 0.03, 2.11]], "born_charges_e": [{"site": "Ba", "mean": 2.66, "tensor": [[2.99, 0.02, -0.04], [-0.01, 2.37, 0.15], [-0.08, 0.16, 2.63]]}, {"site": "P", "mean": 4.05, "tensor": [[3.96, -0.04, -0.12], [0.05, 4.1, -0.02], [0, -0.04, 4.1]]}, {"site": "F1", "mean": -0.92, "tensor": [[-1.03, -0.37, 0.12], [-0.38, -1.01, 0.04], [0.1, 0.02, -0.74]]}, {"site": "F2", "mean": -0.88, "tensor": [[-0.68, 0.05, -0.19], [0.06, -0.71, 0.26], [-0.21, 0.22, -1.24]]}, {"site": "F3", "mean": -0.91, "tensor": [[-0.82, 0.29, 0.17], [0.27, -1.05, -0.14], [0.16, -0.12, -0.85]]}, {"site": "F4", "mean": -1.29, "tensor": [[-1.75, 0.01, 0.02], [0, -0.85, -0.24], [0.01, -0.26, -1.27]]}, {"site": "F5", "mean": -0.89, "tensor": [[-1.01, -0.37, 0.1], [-0.41, -1.02, 0.1], [0.11, 0.13, -0.64]]}, {"site": "F6", "mean": -0.93, "tensor": [[-0.84, 0.06, -0.21], [0.04, -0.65, 0.09], [-0.23, 0.12, -1.29]]}, {"site": "F7", "mean": -0.9, "tensor": [[-0.82, 0.36, 0.15], [0.37, -1.19, -0.22], [0.15, -0.22, -0.7]]}], "infrared_active_frequencies_cm-1": [54, 68, 76, 85, 96, 96, 171, 252, 283, 310, 314, 316, 459, 465, 469, 541, 541, 543, 553, 566, 724, 799, 806, 824], "permittivity_that_each_adds": [1.11, 0.44, 0.67, 0.09, 0.57, 0.61, 0.17, 0.46, 0.27, 0.0, 0.0, 0.0, 0.0, 0.0, 0.0, 0.03, 0.03, 0.0, 0.03, 0.0, 0.01, 0.14, 0.14, 0.15], "other_optical_frequencies_cm-1": [54, 58, 77, 82, 86, 95, 98, 106, 129, 146, 263, 306, 311, 313, 318, 464, 466, 469, 538, 543, 547, 558, 560, 728, 798, 845, 854], "highest_polar_longitudinal_frequency_cm-1": 915}, "ground_state": {"method": "r²SCAN", "program": "dft", "energy_above_hull_meV_per_atom": 0, "magnetic_order": "none"}, "notes_on_the_results": {"notes": ["Of the 4.94 that the ions add to the mean permittivity, 1.11 comes from the vibration at 54 cm⁻¹ (kinetic energy 54% F and 37% Ba), 0.67 from that at 76 cm⁻¹ (64% F and 30% Ba) and 0.61 from that at 96 cm⁻¹ (66% F and 29% Ba). The polar vibrations' mean frequency, weighted by what each adds and taken over inverse squares, is 81 cm⁻¹.", "The lowest optical vibration's kinetic energy is 54% F and 37% Ba, and the highest one's 62% P and 38% F.", "The structure's symmetry forbids piezoelectricity."]}, "run_times": {"this_property": ["r²SCAN DFPT Γ-point phonons, permittivity and Born charges with their ground state (18 atoms, 45 k-points, further k-points of its own for the field's response): 32 s on 16 vCPUs (AMD EPYC)."]}}